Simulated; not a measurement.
{"series": "Adsorption of the metal carbonyls on bare anatase TiO₂(101)", "what_changes": "the metal", "about": "These values are gathered from the members' own records, and the series may have further members that aren't given here. A pair of members is compared in the methods that have both. The methods disagree on it if two put it in opposite orders, each by more than any stated margin, and it's otherwise too close to tell if one is within that margin. Signs are counted likewise. A percentage is null where the mean size is within the margin. Agreement between methods doesn't show that they're right.", "quantities": [{"quantity": "adsorption energy, in eV", "methods_and_checks": ["Plane-wave PAW DFT, with one adsorbate in a periodic slab's cell. A learned potential proposed the poses, r²SCAN+rVV10 relaxed the best, and the other functionals took its lowest structure, which they relaxed again on metals and left as it was elsewhere, so another form may be lower in them. Each value is for the lowest structure found in which the adsorbate stays whole, counted from the clean slab and the free adsorbate, and is negative for binding. A member that reacted in every start, or in effect in its lowest structure, is missing. Reactions weren't searched for and no barrier was calculated, so a member with no remark on a lower product may be only metastable too. Members can also differ in their cell, as each one's coverage shows, and unlike surfaces in their slab's thickness and in how fully they're ended."], "members": [{"member": "Cr(CO)6", "note": "0.9 per nm²; O bonded to the surface's Ti at 2.55 Å; its class is unchecked against measurements", "r²SCAN+rVV10": -0.87, "rev-vdW-DF2": -0.6, "RPBE-D3": -0.54, "HSE06-D3": -0.93, "ωB97M-V": -0.9}, {"member": "Mo(CO)6", "note": "0.9 per nm²; O bonded to the surface's Ti at 2.58 Å; its class is unchecked against measurements", "r²SCAN+rVV10": -0.88, "rev-vdW-DF2": -0.6, "RPBE-D3": -0.55, "HSE06-D3": -0.96, "ωB97M-V": -0.91}, {"member": "W(CO)6", "note": "0.9 per nm²; O bonded to the surface's Ti at 2.57 Å; its class is unchecked against measurements", "r²SCAN+rVV10": -0.89, "rev-vdW-DF2": -0.61, "RPBE-D3": -0.56, "HSE06-D3": -0.99, "ωB97M-V": -0.93}], "agreement": {"margin": 0.05, "all methods": {"on_each_member's_sign": {"agree": 3, "disagree": 0}, "on_each_pair's_order": {"agree": 0, "disagree": 0, "too_close_to_tell": 3}}, "rev-vdW-DF2 against r²SCAN+rVV10": {"on_each_member's_sign": {"agree": 3, "disagree": 0}, "on_each_pair's_order": {"agree": 0, "disagree": 0, "too_close_to_tell": 3}, "mean_difference": 0.277, "mean_absolute_difference_as_percent_of_the_mean_size": 31.4, "mean_absolute_difference_in_changes_between_members_as_percent_of_their_mean_size": null}, "RPBE-D3 against r²SCAN+rVV10": {"on_each_member's_sign": {"agree": 3, "disagree": 0}, "on_each_pair's_order": {"agree": 0, "disagree": 0, "too_close_to_tell": 3}, "mean_difference": 0.33, "mean_absolute_difference_as_percent_of_the_mean_size": 37.5, "mean_absolute_difference_in_changes_between_members_as_percent_of_their_mean_size": null}, "HSE06-D3 against r²SCAN+rVV10": {"on_each_member's_sign": {"agree": 3, "disagree": 0}, "on_each_pair's_order": {"agree": 0, "disagree": 0, "too_close_to_tell": 3}, "mean_difference": -0.08, "mean_absolute_difference_as_percent_of_the_mean_size": 9.1, "mean_absolute_difference_in_changes_between_members_as_percent_of_their_mean_size": null}, "ωB97M-V against r²SCAN+rVV10": {"on_each_member's_sign": {"agree": 3, "disagree": 0}, "on_each_pair's_order": {"agree": 0, "disagree": 0, "too_close_to_tell": 3}, "mean_difference": -0.0333, "mean_absolute_difference_as_percent_of_the_mean_size": 3.8, "mean_absolute_difference_in_changes_between_members_as_percent_of_their_mean_size": null}}}]}